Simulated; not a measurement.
{"material": "Fm-3m HfN(100) on F-43m GaAs(110)", "family": "metals on semiconductors and insulators", "design": {"substrate": "GaAs", "film": "HfN", "fit": 1}, "method": "One abrupt interface between two stoichiometric slabs in vacuum, at 0 K, with the film strained to the substrate. Indices are on the axes of each space group's standard setting. Each crystal was relaxed beforehand in r²SCAN+rVV10 in VASP. The learned potential PET-MAD ranked its faces and endings, and with D3 chose the arrangement, and but for magnetic metals and some other magnets set the film's thinning and inner displacements and each slab's far face, which DFT holds as they are. r²SCAN+rVV10 in our DFT code (PAW, 480 eV, dipole correction) relaxed up to 6 Å on each side of the interface, and the same atoms of each slab alone, for up to three pairs of endings. The values are those of the pair with the highest work of separation less the cost of its two cuts, which is the potential's less what the bare slabs gain in DFT. Band edges are those of the unstrained bulk crystals in HSE06, plus any spin–orbit shift from r²SCAN in VASP, lined up by the atoms' potentials in each slab's middle, and followed to the interface along any field there.", "check_against_measurements": {"summary": "The barriers were compared with published measurements on 249 pairs, whatever face was measured and with a pair's two barriers related by its measured gap, and were 0.45 eV off for electrons and 0.53 for holes (root mean square), with the largest misses on wide gaps. Their differences between two substrates under one metal beat predicting none, though for electrons only narrowly without the gaps of over 5 eV, but those between two metals on one substrate didn't: they were 0.44 eV off against 0.38, though 70% of those measured at 0.2 eV or more had the right sign. The works were compared with those of 62 pairs, mostly from liquid drops on ceramics or glass and then raised by 28% (the median by which the solid metals' calculated surface energies exceed their liquids' measured surface tensions), and were 0.76 J/m² too high on average, most of all on nitrides, SiC and diamond, and their differences were worse than predicting none (1.04 against 0.54 J/m²). The dipole is unchecked. Where two metals' barriers were calculated to differ by 0.65 eV or more, the measured difference was typically a third of that, so a ranking of metals is the calculation's, and may not hold in real contacts. The 25 electron barriers that were calculated at 0.6 eV or less, with 1.5 eV or more for holes, were 0.5 eV too low on average. About a fifth of the library was added after this comparison: most of its magnets, ordered alloys and semimetals, every crystal of over 24 atoms, and those with Pr, Nd or a noble gas. Eleven electron barriers with those metals, seven of them Cr's, were then 0.77 eV off, or 0.43 without Cr on BN, which was 2.2 eV too low. Three more were stopped unfinished.", "properties": {"electron barrier": {"bar": "missed, with an error in a change of substrate of 0.63 eV, against a bar of 0.40 and 1.31 for predicting no change", "least_change_taken_as_resolved": "0.65 eV"}, "hole barrier": {"bar": "missed, with an error in a change of substrate of 0.80 eV, against a bar of 0.40 and 1.71 for predicting no change", "least_change_taken_as_resolved": "0.8 eV"}}, "failed": {"a barrier's change between two metals on one substrate": "an error of 0.44 eV, against a bar of 0.40 and 0.38 for predicting no change", "work of separation": "an error in a change of 1.04 J/m², against a bar of 0.45 and 0.54 for predicting no change"}}, "known_limit": "Against measurements of liquid metals on crystals with a gap, this method's works of separation did worse than predicting no change. They are those of ideal, clean faces, and can be many times the measured ones, above all on diamond, SiC and nitrides. Our DFT code often warns that a k-mesh, which is shifted off Γ, lacks the crystal's symmetry. For 107 bulk crystals with that warning, the HSE06 gaps were within 0.1 eV of VASP's. Its effect on the slabs is untested.", "warnings": ["Nothing tests how far the two crystals would react in time, or whether this interface could be grown. Other faces, endings or oxygen contents can give very different values."], "substrate": {"formula": "GaAs", "space_group": "F-43m", "lattice_lengths_A": [5.65, 5.65, 5.65], "face": "(110)", "cells_in_the_ending": 1, "outer_planes_before_relaxing": "GaAs, GaAs at 2.0 Å", "on_the_relaxed_bare_face": "each element's outermost atom lies at a depth of 0.0 Å for As and 0.7 Å for Ga", "hse06_gap_eV": 1.31, "r2scan_rvv10_gap_without_spin_orbit_coupling_eV": 1.02, "spin_orbit_coupling_included": true, "bare_ionisation_energy_eV": 5.17, "bare_electron_affinity_eV": 3.86}, "film": {"formula": "HfN", "space_group": "Fm-3m", "lattice_lengths_A": [4.514, 4.514, 4.514], "face": "(100)", "cells_in_the_ending": 1, "outer_planes_before_relaxing": "HfN, HfN at 2.3 Å", "on_the_relaxed_bare_face": "each element's outermost atom lies at a depth of 0.0 Å for N and 0.2 Å for Hf", "note": "The lattice lengths are the unstrained crystal's, and the bare levels the strained film's.", "bare_work_function_eV": 2.19}, "fit": "9 cells of HfN(100) on 4 of GaAs(110), with [01-2] along [1-1-1], in 90.3 Å² and 204 atoms; the film is strained by +2.2% and −3.6% in the plane and +0.4% along its normal", "values": {"electron_barrier_eV": 1.21, "hole_barrier_eV": 0.1, "work_of_separation_J_per_m2": 1.66, "shortest_distance_across_A": 2.64, "interface_dipole_eV": -2.88}, "standard_errors": {}, "definitions": {"electron_barrier_eV": "The substrate's conduction edge less the Fermi level.", "hole_barrier_eV": "The Fermi level less the substrate's valence edge.", "work_of_separation_J_per_m2": "The energy to part the interface into two relaxed slabs, with the film still strained.", "shortest_distance_across_A": "The shortest distance between an atom of the substrate and one of the film.", "interface_dipole_eV": "How far joining raises the film's levels against the substrate's, from where a common vacuum level puts them."}, "search": ["the learned potential PET-MAD, with D3's dispersion, relaxed 32 placings, and has a work of separation of 1.38 J/m² for this one", "GaAs ends, before relaxing and in one cell of its face, in GaAs, GaAs at 2.0 Å", "HfN ends, before relaxing and in one cell of its face, in HfN, HfN at 2.3 Å"], "other_endings": [], "bonding": "shortest distance across 2.64 Å (Hf–As, the film's atom first); contacts within 1.17 times their covalent radii and 0.7 Å of both atoms' shortest: Hf–As 6.6 per nm² at 2.64–3.08 Å, Hf–Ga 7.8 per nm² at 2.75–3.34 Å", "structure": {"cell_A": [[7.99, 5.65, 0.0], [-7.99, 5.65, 0.0], [0.0, 0.0, 50.4]], "symbols": "Ga As Ga As Ga As Ga As Ga As Ga As Ga As Ga As Ga As Ga As Ga As Ga As Ga As Ga As Ga As Ga As Ga As Ga As Ga As Ga As Ga As Ga As Ga As Ga As Ga As Ga As Ga As Ga As Ga As Ga As Ga As Ga As Ga As Ga As Ga As Ga As Ga As Ga As Ga As Ga As Ga As Ga As Ga As Ga As Ga As Ga As Ga As Ga As Hf N Hf N Hf N Hf N Hf N Hf N Hf N Hf N Hf N Hf N Hf N Hf N Hf N Hf N Hf N Hf N Hf N Hf N Hf N Hf N Hf N Hf N Hf N Hf N Hf N Hf N Hf N Hf N Hf N Hf N Hf N Hf N Hf N Hf N Hf N Hf N Hf N Hf N Hf N Hf N Hf N Hf N Hf N Hf N Hf N Hf N Hf N Hf N Hf N Hf N Hf N Hf N Hf N Hf N", "substrate_atoms": 96, "positions_from_the_learned_potential_A": [[-2.0, 8.07, 7.69], [-4.0, 6.88, 7.02], [-4.0, 5.66, 9.17], [5.99, 4.25, 9.27], [-2.0, 8.46, 11.27], [-4.0, 7.04, 11.24], [-3.99, 5.65, 13.25], [5.99, 4.24, 13.25], [-2.0, 8.47, 15.25], [-3.99, 7.06, 15.25], [-3.99, 5.65, 17.25], [5.99, 4.24, 17.25], [-2.0, 8.47, 19.24], [-3.99, 7.06, 19.24], [-3.99, 5.65, 21.24], [5.99, 4.24, 21.24], [-2.0, 8.47, 23.24], [-3.99, 7.06, 23.24], [-4.01, 5.65, 25.24], [-1.99, 9.87, 25.24], [-2.02, 8.45, 27.24], [-4.0, 7.02, 27.26], [-4.05, 5.69, 29.33], [-2.03, 9.85, 29.22], [1.99, 2.42, 7.69], [-0.01, 1.23, 7.02], [-0.0, 0.01, 9.17], [1.99, 4.25, 9.27], [2.0, 2.81, 11.27], [-0.0, 1.39, 11.24], [0.0, 0.0, 13.25], [2.0, 4.24, 13.25], [2.0, 2.82, 15.25], [-0.0, 1.41, 15.25], [0.0, 0.0, 17.25], [2.0, 4.24, 17.25], [2.0, 2.82, 19.24], [0.0, 1.41, 19.24], [-0.0, 0.0, 21.24], [2.0, 4.24, 21.24], [2.0, 2.82, 23.24], [-0.0, 1.41, 23.24], [0.0, 0.01, 25.24], [2.0, 4.23, 25.25], [2.07, 2.86, 27.29], [0.05, 1.45, 27.21], [-0.04, 0.05, 29.19], [1.95, 4.2, 29.36], [1.99, 8.07, 7.69], [-0.01, 6.88, 7.02], [-0.0, 5.66, 9.17], [-6.0, 4.25, 9.27], [2.0, 8.46, 11.27], [-0.0, 7.04, 11.24], [0.0, 5.65, 13.25], [-5.99, 4.24, 13.25], [2.0, 8.47, 15.25], [-0.0, 7.06, 15.25], [-0.0, 5.65, 17.25], [2.0, 9.89, 17.25], [2.0, 8.47, 19.24], [0.0, 7.06, 19.24], [-0.0, 5.65, 21.24], [2.0, 9.89, 21.24], [2.0, 8.47, 23.24], [0.0, 7.06, 23.24], [-0.0, 5.63, 25.22], [1.98, 9.88, 25.23], [1.99, 8.41, 27.19], [-0.04, 7.01, 27.22], [0.02, 5.77, 29.31], [1.9, 9.78, 29.17], [-2.0, 2.42, 7.69], [3.99, 6.88, 7.02], [3.99, 5.66, 9.17], [-2.0, 4.25, 9.27], [-2.0, 2.81, 11.27], [3.99, 7.04, 11.24], [3.99, 5.65, 13.25], [-2.0, 4.24, 13.25], [-2.0, 2.82, 15.25], [3.99, 7.06, 15.25], [3.99, 5.65, 17.25], [-2.0, 4.24, 17.25], [-2.0, 2.82, 19.24], [3.99, 7.06, 19.24], [3.99, 5.65, 21.24], [-2.0, 4.24, 21.24], [-2.0, 2.82, 23.24], [3.99, 7.06, 23.24], [4.0, 5.62, 25.2], [-2.01, 4.24, 25.23], [-1.95, 2.82, 27.22], [4.02, 7.07, 27.15], [4.1, 5.86, 29.21], [-2.2, 4.0, 29.34], [1.06, 5.24, 43.18], [3.28, 5.55, 43.38], [3.28, 5.55, 41.02], [1.06, 5.24, 41.04], [1.06, 5.24, 38.76], [3.28, 5.55, 38.76], [3.28, 5.56, 36.5], [1.06, 5.24, 36.54], [1.05, 5.24, 34.27], [3.28, 5.55, 34.15], [3.27, 5.54, 31.81], [1.07, 5.23, 32.12], [-0.72, 2.73, 43.18], [1.5, 3.04, 43.38], [1.5, 3.04, 41.02], [-0.72, 2.73, 41.04], [-0.72, 2.73, 38.76], [1.5, 3.04, 38.76], [1.5, 3.04, 36.5], [-0.72, 2.73, 36.52], [-0.73, 2.74, 34.24], [1.5, 3.04, 34.16], [1.51, 3.06, 31.89], [-0.7, 2.72, 32.03], [5.5, 5.87, 43.18], [-0.27, 0.53, 43.38], [-0.27, 0.53, 41.02], [5.5, 5.87, 41.04], [5.5, 5.87, 38.76], [-0.27, 0.53, 38.76], [-0.27, 0.53, 36.5], [5.5, 5.87, 36.53], [5.49, 5.88, 34.25], [-0.27, 0.53, 34.2], [-0.28, 0.55, 31.95], [5.53, 5.87, 32.09], [-1.6, 7.12, 43.18], [0.62, 7.44, 43.38], [0.61, 7.44, 41.02], [-1.6, 7.12, 41.04], [-1.61, 7.12, 38.76], [0.61, 7.44, 38.76], [0.61, 7.44, 36.49], [-1.6, 7.12, 36.53], [-1.61, 7.11, 34.25], [0.61, 7.43, 34.13], [0.6, 7.43, 31.89], [-1.65, 7.13, 32.03], [-3.38, 4.61, 43.18], [-1.16, 4.92, 43.38], [-1.16, 4.93, 41.02], [-3.38, 4.61, 41.04], [-3.38, 4.61, 38.76], [-1.16, 4.93, 38.76], [-1.16, 4.92, 36.5], [-3.38, 4.61, 36.53], [-3.38, 4.59, 34.25], [-1.16, 4.92, 34.14], [-1.17, 4.93, 31.76], [-3.4, 4.58, 32.1], [2.84, 7.75, 43.18], [-2.93, 2.41, 43.38], [-2.94, 2.41, 41.02], [2.83, 7.75, 41.04], [2.83, 7.75, 38.76], [-2.94, 2.41, 38.76], [-2.94, 2.41, 36.5], [2.83, 7.75, 36.52], [2.84, 7.75, 34.22], [-2.94, 2.41, 34.12], [-2.94, 2.41, 31.72], [2.82, 7.76, 32.02], [3.72, 3.36, 43.18], [-2.05, 9.32, 43.38], [-2.05, 9.32, 41.02], [3.72, 3.36, 41.04], [3.72, 3.36, 38.76], [-2.05, 9.32, 38.76], [-2.05, 9.32, 36.5], [3.72, 3.36, 36.53], [3.72, 3.36, 34.27], [-2.05, 9.32, 34.19], [-2.04, 9.31, 31.89], [3.75, 3.34, 32.05], [-6.04, 6.5, 43.18], [-3.82, 6.81, 43.38], [-3.82, 6.81, 41.02], [-6.04, 6.49, 41.04], [-6.04, 6.49, 38.76], [-3.82, 6.81, 38.76], [-3.82, 6.81, 36.49], [-6.04, 6.49, 36.53], [-6.05, 6.49, 34.26], [-3.83, 6.8, 34.19], [-3.84, 6.81, 31.96], [-6.06, 6.52, 32.05], [0.17, 9.63, 43.18], [-5.6, 4.3, 43.38], [-5.6, 4.3, 41.02], [0.17, 9.63, 41.04], [0.17, 9.63, 38.76], [-5.6, 4.3, 38.76], [-5.6, 4.29, 36.5], [0.17, 9.63, 36.53], [0.17, 9.63, 34.26], [-5.6, 4.29, 34.16], [-5.61, 4.32, 31.79], [0.17, 9.62, 32.07]], "relaxed_positions_A": [[-2.0, 8.07, 7.69], [-4.0, 6.88, 7.02], [-4.0, 5.66, 9.17], [5.99, 4.25, 9.27], [-2.0, 8.46, 11.27], [-4.0, 7.04, 11.24], [-3.99, 5.65, 13.25], [5.99, 4.24, 13.25], [-2.0, 8.47, 15.25], [-3.99, 7.06, 15.25], [-3.99, 5.65, 17.25], [5.99, 4.24, 17.25], [-2.0, 8.47, 19.24], [-3.99, 7.06, 19.24], [-3.99, 5.65, 21.24], [5.99, 4.24, 21.24], [-2.0, 8.47, 23.24], [-3.99, 7.06, 23.24], [-4.01, 5.65, 25.24], [-1.99, 9.87, 25.25], [-2.03, 8.43, 27.24], [-4.01, 7.01, 27.25], [-4.05, 5.69, 29.34], [-2.02, 9.84, 29.22], [1.99, 2.42, 7.69], [-0.01, 1.23, 7.02], [-0.0, 0.01, 9.17], [1.99, 4.25, 9.27], [2.0, 2.81, 11.27], [-0.0, 1.39, 11.24], [0.0, 0.0, 13.25], [2.0, 4.24, 13.25], [2.0, 2.82, 15.25], [0.0, 1.41, 15.25], [0.0, 0.0, 17.25], [2.0, 4.24, 17.25], [2.0, 2.82, 19.24], [0.0, 1.41, 19.24], [0.0, 0.0, 21.24], [2.0, 4.24, 21.24], [2.0, 2.82, 23.24], [0.0, 1.41, 23.24], [0.0, 0.0, 25.23], [2.01, 4.23, 25.25], [2.05, 2.85, 27.29], [0.04, 1.44, 27.21], [-0.03, 0.12, 29.25], [2.0, 4.24, 29.36], [1.99, 8.07, 7.69], [-0.01, 6.88, 7.02], [-0.0, 5.66, 9.17], [-6.0, 4.25, 9.27], [2.0, 8.46, 11.27], [-0.0, 7.04, 11.24], [0.0, 5.65, 13.25], [-5.99, 4.24, 13.25], [2.0, 8.47, 15.25], [0.0, 7.06, 15.25], [0.0, 5.65, 17.25], [2.0, 9.89, 17.25], [2.0, 8.47, 19.24], [0.0, 7.06, 19.24], [0.0, 5.65, 21.24], [2.0, 9.89, 21.24], [2.0, 8.47, 23.24], [0.0, 7.06, 23.24], [0.01, 5.63, 25.22], [1.98, 9.88, 25.23], [1.98, 8.42, 27.19], [-0.03, 7.02, 27.22], [0.03, 5.76, 29.32], [1.9, 9.79, 29.2], [-2.0, 2.42, 7.69], [3.99, 6.88, 7.02], [3.99, 5.66, 9.17], [-2.0, 4.25, 9.27], [-2.0, 2.81, 11.27], [3.99, 7.04, 11.24], [3.99, 5.65, 13.25], [-2.0, 4.24, 13.25], [-2.0, 2.82, 15.25], [3.99, 7.06, 15.25], [3.99, 5.65, 17.25], [-2.0, 4.24, 17.25], [-2.0, 2.82, 19.24], [3.99, 7.06, 19.24], [3.99, 5.65, 21.24], [-2.0, 4.24, 21.24], [-2.0, 2.82, 23.24], [3.99, 7.06, 23.24], [4.01, 5.62, 25.2], [-2.0, 4.25, 25.23], [-1.96, 2.83, 27.2], [4.02, 7.08, 27.14], [4.16, 5.92, 29.23], [-2.15, 4.04, 29.34], [1.06, 5.24, 43.21], [3.28, 5.56, 43.41], [3.27, 5.56, 41.04], [1.05, 5.24, 41.06], [1.05, 5.24, 38.79], [3.27, 5.56, 38.79], [3.27, 5.55, 36.49], [1.05, 5.25, 36.57], [1.05, 5.24, 34.27], [3.28, 5.56, 34.14], [3.28, 5.56, 31.82], [1.07, 5.24, 32.14], [-0.72, 2.73, 43.21], [1.5, 3.04, 43.41], [1.5, 3.04, 41.04], [-0.72, 2.73, 41.06], [-0.72, 2.73, 38.79], [1.5, 3.05, 38.79], [1.5, 3.05, 36.48], [-0.73, 2.73, 36.57], [-0.73, 2.75, 34.27], [1.5, 3.04, 34.16], [1.51, 3.08, 31.84], [-0.7, 2.73, 32.05], [5.49, 5.87, 43.21], [-0.28, 0.53, 43.41], [-0.28, 0.53, 41.04], [5.49, 5.87, 41.06], [5.49, 5.87, 38.79], [-0.28, 0.53, 38.79], [-0.28, 0.54, 36.49], [5.49, 5.88, 36.57], [5.49, 5.88, 34.27], [-0.28, 0.54, 34.2], [-0.27, 0.56, 31.97], [5.53, 5.88, 32.1], [-1.61, 7.13, 43.21], [0.61, 7.44, 43.41], [0.61, 7.44, 41.04], [-1.61, 7.12, 41.06], [-1.61, 7.13, 38.79], [0.61, 7.44, 38.79], [0.61, 7.44, 36.48], [-1.61, 7.12, 36.57], [-1.61, 7.12, 34.28], [0.61, 7.43, 34.12], [0.58, 7.42, 31.87], [-1.65, 7.15, 32.05], [-3.38, 4.62, 43.21], [-1.16, 4.93, 43.41], [-1.17, 4.93, 41.04], [-3.38, 4.61, 41.06], [-3.38, 4.61, 38.79], [-1.17, 4.93, 38.79], [-1.16, 4.93, 36.49], [-3.39, 4.61, 36.56], [-3.38, 4.59, 34.26], [-1.17, 4.93, 34.14], [-1.16, 4.94, 31.77], [-3.41, 4.57, 32.12], [2.83, 7.75, 43.21], [-2.94, 2.42, 43.41], [-2.94, 2.42, 41.04], [2.83, 7.75, 41.06], [2.83, 7.75, 38.79], [-2.94, 2.42, 38.79], [-2.94, 2.42, 36.5], [2.83, 7.75, 36.56], [2.84, 7.76, 34.25], [-2.94, 2.41, 34.16], [-2.94, 2.42, 31.64], [2.82, 7.76, 32.03], [3.72, 3.36, 43.21], [-2.05, 9.32, 43.41], [-2.05, 9.32, 41.04], [3.72, 3.36, 41.06], [3.72, 3.36, 38.79], [-2.05, 9.32, 38.79], [-2.05, 9.32, 36.49], [3.72, 3.36, 36.58], [3.72, 3.37, 34.29], [-2.05, 9.32, 34.18], [-2.05, 9.33, 31.87], [3.75, 3.34, 32.06], [-6.05, 6.5, 43.21], [-3.83, 6.81, 43.41], [-3.83, 6.81, 41.04], [-6.05, 6.5, 41.06], [-6.05, 6.5, 38.79], [-3.83, 6.81, 38.79], [-3.83, 6.81, 36.48], [-6.05, 6.49, 36.58], [-6.05, 6.5, 34.29], [-3.83, 6.8, 34.18], [-3.84, 6.81, 31.94], [-6.06, 6.52, 32.08], [0.17, 9.64, 43.21], [-5.6, 4.3, 43.41], [-5.6, 4.3, 41.04], [0.17, 9.64, 41.06], [0.17, 9.64, 38.79], [-5.6, 4.3, 38.79], [-5.61, 4.29, 36.49], [0.17, 9.64, 36.57], [0.17, 9.63, 34.28], [-5.61, 4.3, 34.16], [-5.62, 4.31, 31.79], [0.15, 9.63, 32.08]], "largest_force_eV_per_A": 0.026}, "run_times": ["structure search with the learned potential PET-MAD and D3 (204 atoms): 358 s on 16 vCPUs (AMD EPYC).", "r²SCAN+rVV10 potentials and edges of a bulk crystal in our DFT code (2 atoms): 9 s on 16 vCPUs (Intel Xeon).", "HSE06 band edges of a bulk crystal in our DFT code (2 atoms): 11 s on 16 vCPUs (Intel Xeon).", "r²SCAN+rVV10 relaxation of a slab in our DFT code, 3 runs (96 to 204 atoms): 72 to 954 s each on 16 vCPUs (AMD EPYC).", "r²SCAN+rVV10 single point of a slab in our DFT code (204 atoms): 530 s on 60 vCPUs (Intel Xeon).", "r²SCAN+rVV10 single point of a slab in our DFT code, 2 runs (96 to 108 atoms): 170 to 180 s each on 16 vCPUs (AMD EPYC, Intel Xeon)."]}